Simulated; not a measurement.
{"formula": "Ca6Tc2N6H", "space_group": "R-3", "property": "magnetic ground state among collinear orders", "method": {"name": "r²SCAN", "program": "dft", "known_error": "On metals with no moment on V to Ni or in an f shell in our tests, it told rightly whether a magnet has a net moment or is an antiferromagnet in 4 of 7, gave moments to 7 of 18 that have no magnetic order, and made weak magnets' moments several times too large. Its competing phases and elements may have used any of our builds. Put on one zero, their energies agreed within 0.13 meV per atom in nine of ten, but about one magnetic run in fifty ended in another state."}, "notes": ["The moments are spins alone, and a site's is that within a sphere whose radius is about 0.4 of its atom's shortest bond.", "The polarisation is averaged over about 0.1 eV."], "caution": "Some of these results are doubtful; see the notes after them.", "values": {"magnetic_order": "ferromagnetic", "kind_of_order_is_decided_in_this_method": false, "net_moment_μB_per_formula_unit": 0.53, "magnetisation_T": 0.028, "site_moments_μB": {"Tc": 0.1}, "spin_polarisation_at_fermi_level_percent": 6, "list_of_orders": [{"order": "parallel spins", "energy_meV_per_magnetic_atom": 0}, {"order": "no moments", "energy_meV_per_magnetic_atom": 1.8}]}, "structure": {"cell": {"a": 9.061, "c": 9.342}, "sites": [["Ca", "18f", 0.0541, 0.269, 0.1564], ["Tc", "6c", 0, 0, 0.3771], ["N", "18f", 0.0443, 0.2179, 0.687], ["H", "3a", 0, 0, 0]], "relaxed_in": "r²SCAN", "starting_structure": "a guess, made by putting other elements into another crystal's structure, and relaxing or resizing it with learned potentials"}, "ground_state": {"method": "r²SCAN", "program": "dft", "energy_above_hull_meV_per_atom": 0}, "notes_on_the_results": {"notes": ["By their coarse meshes of k-points, the list's energies can be several meV off.", "The magnetic order is undecided, since the lowest states are too close to rank with confidence. One of them has no moments, and the values are for another. DFT often gives a metal weak moments that the real one lacks, so this one's may not be real.", "No state is clearly lower than this one, of those found from seven collinear starts. The list's distances and energies, per Tc, are from rougher runs with fewer k-points, on the structure relaxed from parallel spins. With the two compared states relaxed and with the full k-points, the best other state lies 0.2 meV per Tc higher. One rougher run, whose opposed spins are slight within the atomic spheres, ended 0.4 meV per Tc below parallel spins, and isn't counted among the other states.", "The ground state's Fermi level lies about 0.2 eV above a gap of about 0.9 eV, with 1 electron between them for every 15 atoms. It isn't a half-metal: the minority spin has a gap of 1.01 eV, but the Fermi level lies 0.10 eV above it."]}}